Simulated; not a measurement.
{"material": "P-6m2 LiPd(10-11) on I-42m Zr₃GeO₈(103)", "family": "metals on semiconductors and insulators", "design": {"substrate": "Zr3GeO8", "film": "LiPd", "fit": 1}, "method": "One abrupt interface between two stoichiometric slabs in vacuum, at 0 K, with the film strained to the substrate. Indices are on the axes of each space group's standard setting. Each crystal was relaxed beforehand in r²SCAN+rVV10 in VASP. The learned potential PET-MAD ranked its faces and endings, and with D3 chose the arrangement, and but for magnetic metals and some other magnets set the film's thinning and inner displacements and each slab's far face, which DFT holds as they are. r²SCAN+rVV10 in our DFT code (PAW, 480 eV, dipole correction) relaxed up to 6 Å on each side of the interface, and the same atoms of each slab alone, for up to three pairs of endings. The values are those of the pair with the highest work of separation less the cost of its two cuts, which is the potential's less what the bare slabs gain in DFT. Band edges are those of the unstrained bulk crystals in HSE06, plus any spin–orbit shift from r²SCAN in VASP, lined up by the atoms' potentials in each slab's middle, and followed to the interface along any field there.", "check_against_measurements": {"summary": "The barriers were compared with published measurements on 249 pairs, whatever face was measured and with a pair's two barriers related by its measured gap, and were 0.45 eV off for electrons and 0.53 for holes (root mean square), with the largest misses on wide gaps. Their differences between two substrates under one metal beat predicting none, though for electrons only narrowly without the gaps of over 5 eV, but those between two metals on one substrate didn't: they were 0.44 eV off against 0.38, though 70% of those measured at 0.2 eV or more had the right sign. The works were compared with those of 62 pairs, mostly from liquid drops on ceramics or glass and then raised by 28% (the median by which the solid metals' calculated surface energies exceed their liquids' measured surface tensions), and were 0.76 J/m² too high on average, most of all on nitrides, SiC and diamond, and their differences were worse than predicting none (1.04 against 0.54 J/m²). The dipole is unchecked. Where two metals' barriers were calculated to differ by 0.65 eV or more, the measured difference was typically a third of that, so a ranking of metals is the calculation's, and may not hold in real contacts. The 25 electron barriers that were calculated at 0.6 eV or less, with 1.5 eV or more for holes, were 0.5 eV too low on average. About a fifth of the library was added after this comparison: most of its magnets, ordered alloys and semimetals, every crystal of over 24 atoms, and those with Pr, Nd or a noble gas. Eleven electron barriers with those metals, seven of them Cr's, were then 0.77 eV off, or 0.43 without Cr on BN, which was 2.2 eV too low. Three more were stopped unfinished.", "properties": {"electron barrier": {"bar": "missed, with an error in a change of substrate of 0.63 eV, against a bar of 0.40 and 1.31 for predicting no change", "least_change_taken_as_resolved": "0.65 eV"}, "hole barrier": {"bar": "missed, with an error in a change of substrate of 0.80 eV, against a bar of 0.40 and 1.71 for predicting no change", "least_change_taken_as_resolved": "0.8 eV"}}, "failed": {"a barrier's change between two metals on one substrate": "an error of 0.44 eV, against a bar of 0.40 and 0.38 for predicting no change", "work of separation": "an error in a change of 1.04 J/m², against a bar of 0.45 and 0.54 for predicting no change"}}, "known_limit": "Against measurements of liquid metals on crystals with a gap, this method's works of separation did worse than predicting no change. They are those of ideal, clean faces, and can be many times the measured ones, above all on diamond, SiC and nitrides. Our DFT code often warns that a k-mesh, which is shifted off Γ, lacks the crystal's symmetry. For 107 bulk crystals with that warning, the HSE06 gaps were within 0.1 eV of VASP's. Its effect on the slabs is untested.", "warnings": ["Nothing tests how far the two crystals would react in time, or whether this interface could be grown. Other faces, endings or oxygen contents can give very different values."], "caution": "Some of these results are doubtful; see the notes after them.", "substrate": {"formula": "Zr3GeO8", "space_group": "I-42m", "lattice_lengths_A": [5.009, 5.009, 10.454], "face": "(103)", "cells_in_the_ending": 1, "outer_planes_before_relaxing": "GeO, O at 0.3 Å, ZrO₂ at 0.8 Å, ZrO₂ at 1.6 Å", "on_the_relaxed_bare_face": "each element's outermost atom lies at a depth of 0.0 Å for O, 0.7 Å for Ge and 1.1 Å for Zr", "hse06_gap_eV": 5.72, "r2scan_rvv10_gap_without_spin_orbit_coupling_eV": 4.58, "spin_orbit_coupling_included": true, "bare_ionisation_energy_eV": 8.79, "bare_electron_affinity_eV": 3.07}, "film": {"formula": "LiPd", "space_group": "P-6m2", "lattice_lengths_A": [2.76, 2.76, 4.127], "face": "(10-11)", "cells_in_the_ending": 1, "outer_planes_before_relaxing": "Li, Pd at 0.3 Å, Li at 2.1 Å, Pd at 2.4 Å", "on_the_relaxed_bare_face": "each element's outermost atom lies at a depth of 0.0 Å for Li and 2.1 Å for Pd", "note": "The lattice lengths are the unstrained crystal's, and the bare levels the strained film's.", "bare_work_function_eV": 3.17}, "fit": "7 cells of LiPd(10-11) on 2 of Zr₃GeO₈(103), with [2-1-1-3] along [010], in 91.7 Å² and 252 atoms; the film is strained by +1.3% and −1.8% in the plane and +0.5% along its normal", "values": {"electron_barrier_eV": 2.32, "hole_barrier_eV": 3.4, "work_of_separation_J_per_m2": 2.53, "shortest_distance_across_A": 1.81, "interface_dipole_eV": -2.22}, "standard_errors": {}, "definitions": {"electron_barrier_eV": "The substrate's conduction edge less the Fermi level.", "hole_barrier_eV": "The Fermi level less the substrate's valence edge.", "work_of_separation_J_per_m2": "The energy to part the interface into two relaxed slabs, with the film still strained.", "shortest_distance_across_A": "The shortest distance between an atom of the substrate and one of the film.", "interface_dipole_eV": "How far joining raises the film's levels against the substrate's, from where a common vacuum level puts them."}, "search": ["the learned potential PET-MAD, with D3's dispersion, relaxed 64 placings of 2 pairs of endings, and has a work of separation of 2.68 J/m² for this one", "Zr₃GeO₈ ends, before relaxing and in one cell of its face, in GeO, O at 0.3 Å, ZrO₂ at 0.8 Å, ZrO₂ at 1.6 Å", "LiPd ends, before relaxing and in one cell of its face, in Li, Pd at 0.3 Å, Li at 2.1 Å, Pd at 2.4 Å"], "other_endings": ["in the same DFT with Zr₃GeO₈ ending in ZrO₂, ZrO₂ at 0.9 Å, ZrO₂ at 1.8 Å, GeO at 2.3 Å, which ranks 0.55 J/m² behind: electron barrier 1.43 eV, hole barrier 4.29 eV, dipole −0.21 eV and work of separation 1.98 J/m², with a bare ionisation energy of 7.67 eV for Zr₃GeO₈ and Li–O nearest across (its joined cell's furthest atom, of Li, moved 2.56 Å; less sure, for a rearranged joined cell, a rearranged bare slab and the start of a reaction or of mixing)"], "bonding": "shortest distance across 1.81 Å (Li–O, the film's atom first); contacts within 1.17 times their covalent radii and 0.7 Å of both atoms' shortest: Li–O 14.2 per nm² at 1.81–2.00 Å, Pd–Ge 3.3 per nm² at 2.33–2.55 Å, Pd–Zr 3.3 per nm² at 2.94–3.52 Å", "structure": {"cell_A": [[5.009, 0.0, 0.0], [0.0, 18.305, 0.0], [0.0, 0.0, 46.08]], "symbols": "O O Zr O Zr O Zr O O O Ge O O O Zr O Zr O Zr O O O Ge O O O Zr O Zr O Zr O O O Ge O O O Zr O Zr O Zr O O O Ge O O O Zr O Zr O Zr O O O Ge O O O Zr O Zr O Zr O O O Ge O O O Zr O Zr O Zr O O O Ge O O O Zr O Zr O Zr O O O Ge O O O Zr O Zr O Zr O O O Ge O O O Zr O Zr O Zr O O O Ge O O O Zr O Zr O Zr O O O Ge O O O Zr O Zr O Zr O O O Ge O O O Zr O Zr O Zr O O O Ge O O O Zr O Zr O Zr O O O Ge O Pd Li Pd Li Pd Li Pd Li Pd Li Pd Li Pd Li Pd Li Pd Li Pd Li Pd Li Pd Li Pd Li Pd Li Pd Li Pd Li Pd Li Pd Li Pd Li Pd Li Pd Li Pd Li Pd Li Pd Li Pd Li Pd Li Pd Li Pd Li Pd Li Pd Li Pd Li Pd Li Pd Li Pd Li Pd Li Pd Li Pd Li Pd Li Pd Li Pd Li Pd Li Pd Li", "substrate_atoms": 168, "positions_from_the_learned_potential_A": [[3.9, 3.36, 7.13], [3.21, 0.07, 7.14], [2.64, 1.9, 7.69], [3.67, 6.22, 8.18], [4.9, 7.8, 8.37], [1.05, 0.42, 8.29], [4.79, 4.39, 8.61], [1.07, 6.04, 8.74], [1.4, 3.06, 8.87], [3.75, 1.91, 9.41], [4.99, 0.64, 9.66], [1.38, 8.4, 9.81], [3.92, 7.79, 10.21], [3.51, 4.46, 10.16], [2.48, 6.26, 10.18], [0.95, 1.23, 10.99], [2.43, 2.82, 11.02], [1.13, 4.55, 11.09], [0.06, 8.34, 11.82], [3.43, 1.03, 11.85], [1.57, 7.02, 11.94], [3.98, 6.24, 12.29], [0.01, 4.84, 12.45], [3.94, 3.43, 12.6], [1.52, 2.65, 12.94], [3.49, 8.66, 13.07], [0.0, 1.3, 13.16], [1.07, 5.19, 13.82], [2.5, 6.9, 13.88], [1.07, 8.61, 13.93], [2.5, 3.35, 14.59], [3.49, 5.14, 14.68], [4.02, 2.0, 14.81], [1.44, 1.22, 15.15], [0.0, 8.96, 15.31], [3.94, 7.54, 15.46], [1.52, 6.76, 15.8], [0.99, 3.62, 15.93], [0.0, 5.41, 16.02], [3.57, 0.15, 16.69], [0.0, 1.86, 16.74], [3.57, 3.57, 16.79], [2.5, 7.46, 17.45], [0.99, 0.1, 17.54], [4.02, 6.11, 17.67], [1.44, 5.33, 18.01], [2.5, 3.91, 18.17], [1.44, 2.5, 18.32], [4.02, 1.72, 18.66], [0.99, 7.73, 18.8], [2.5, 0.37, 18.88], [3.57, 4.26, 19.55], [0.0, 5.97, 19.6], [3.57, 7.68, 19.65], [0.0, 2.42, 20.31], [0.99, 4.21, 20.4], [1.52, 1.07, 20.53], [3.94, 0.29, 20.87], [2.5, 8.03, 21.03], [1.44, 6.61, 21.19], [4.03, 5.83, 21.54], [3.48, 2.69, 21.67], [2.51, 4.48, 21.7], [3.56, 8.41, 22.4], [2.5, 0.92, 22.43], [1.03, 2.6, 22.47], [5.01, 6.51, 23.21], [0.96, 8.32, 23.37], [1.47, 5.09, 23.34], [3.94, 4.39, 23.78], [0.02, 2.99, 23.86], [3.87, 1.66, 24.1], [1.48, 0.84, 24.33], [3.34, 6.78, 24.39], [2.61, 8.65, 24.57], [1.07, 3.26, 25.28], [2.49, 5.0, 25.25], [0.82, 6.38, 25.45], [2.56, 1.5, 25.94], [3.31, 3.34, 26.41], [4.06, 0.27, 26.24], [4.13, 8.55, 26.39], [4.87, 6.93, 26.89], [3.35, 5.94, 26.88], [1.39, 12.51, 7.13], [0.71, 9.22, 7.14], [0.14, 11.06, 7.69], [1.16, 15.37, 8.18], [2.39, 16.95, 8.37], [3.55, 9.57, 8.29], [2.28, 13.54, 8.61], [3.58, 15.19, 8.74], [3.9, 12.22, 8.87], [1.24, 11.07, 9.41], [2.48, 9.79, 9.66], [3.89, 17.56, 9.81], [1.41, 16.94, 10.21], [1.01, 13.61, 10.16], [4.98, 15.41, 10.18], [3.45, 10.38, 10.99], [4.94, 11.97, 11.02], [3.63, 13.7, 11.09], [2.56, 17.49, 11.82], [0.93, 10.18, 11.85], [4.08, 16.17, 11.94], [1.47, 15.4, 12.29], [2.52, 13.99, 12.45], [1.44, 12.58, 12.6], [4.02, 11.8, 12.94], [0.99, 17.81, 13.07], [2.5, 10.45, 13.16], [3.57, 14.34, 13.82], [0.0, 16.05, 13.88], [3.57, 17.77, 13.93], [0.0, 12.5, 14.59], [0.99, 14.29, 14.68], [1.52, 11.15, 14.81], [3.94, 10.37, 15.15], [2.5, 18.11, 15.31], [1.44, 16.7, 15.46], [4.02, 15.91, 15.8], [3.49, 12.77, 15.93], [2.5, 14.56, 16.02], [1.07, 9.3, 16.69], [2.5, 11.01, 16.74], [1.07, 12.72, 16.79], [0.0, 16.62, 17.45], [3.49, 9.25, 17.54], [1.52, 15.26, 17.67], [3.94, 14.48, 18.01], [5.01, 13.07, 18.17], [3.94, 11.65, 18.32], [1.52, 10.87, 18.66], [3.49, 16.88, 18.8], [0.0, 9.52, 18.88], [1.07, 13.41, 19.55], [2.5, 15.12, 19.6], [1.07, 16.84, 19.65], [2.5, 11.57, 20.31], [3.49, 13.37, 20.4], [4.02, 10.22, 20.53], [1.44, 9.44, 20.87], [0.0, 17.18, 21.03], [3.94, 15.77, 21.19], [1.53, 14.97, 21.55], [1.0, 11.85, 21.68], [5.0, 13.63, 21.7], [1.06, 17.52, 22.41], [0.02, 10.08, 22.41], [3.58, 11.8, 22.48], [2.5, 15.67, 23.2], [3.47, 17.47, 23.35], [4.01, 14.29, 23.37], [1.47, 13.53, 23.8], [2.57, 12.14, 23.88], [1.44, 10.77, 24.07], [4.04, 10.03, 24.31], [0.91, 15.94, 24.48], [0.04, 17.77, 24.63], [3.62, 12.42, 25.29], [0.03, 14.1, 25.26], [3.45, 15.65, 25.49], [0.13, 10.55, 25.94], [0.91, 12.4, 26.35], [1.71, 9.41, 26.25], [1.47, 17.75, 26.5], [2.37, 16.18, 26.83], [0.98, 14.96, 26.92], [4.26, 16.64, 38.95], [1.8, 15.93, 38.95], [3.37, 14.98, 36.97], [0.92, 14.28, 36.73], [1.82, 15.95, 34.92], [4.33, 15.24, 34.64], [0.97, 14.29, 32.93], [2.73, 16.2, 32.56], [4.49, 15.29, 30.96], [1.86, 14.52, 30.51], [3.01, 16.34, 29.05], [0.25, 15.7, 28.39], [3.55, 0.95, 38.95], [1.08, 0.24, 38.95], [2.66, 17.6, 36.97], [0.21, 16.89, 36.73], [1.1, 0.26, 34.92], [3.61, 17.86, 34.64], [0.27, 16.93, 32.94], [2.01, 0.57, 32.57], [3.73, 17.93, 30.98], [1.13, 17.29, 30.51], [2.34, 0.61, 28.84], [0.08, 0.09, 27.71], [2.83, 3.56, 38.95], [0.37, 2.86, 38.95], [1.94, 1.91, 36.97], [4.5, 1.2, 36.73], [0.39, 2.88, 34.92], [2.89, 2.17, 34.64], [4.56, 1.26, 32.92], [1.28, 3.15, 32.52], [2.96, 2.2, 30.89], [0.31, 1.48, 30.29], [1.45, 3.13, 28.9], [0.08, 3.52, 26.8], [2.12, 6.18, 38.95], [4.66, 5.47, 38.95], [1.22, 4.52, 36.97], [3.78, 3.82, 36.73], [4.68, 5.49, 34.92], [2.18, 4.78, 34.64], [3.82, 3.85, 32.9], [0.55, 5.77, 32.49], [2.29, 4.81, 30.85], [4.71, 4.1, 30.39], [0.95, 5.81, 28.78], [3.29, 4.5, 28.03], [1.4, 8.79, 38.95], [3.95, 8.09, 38.95], [0.51, 7.14, 36.97], [3.07, 6.43, 36.73], [3.96, 8.11, 34.92], [1.46, 7.4, 34.64], [3.1, 6.46, 32.86], [4.83, 8.34, 32.48], [1.58, 7.44, 30.85], [3.91, 6.69, 30.02], [0.25, 8.5, 28.82], [2.71, 8.77, 27.64], [0.69, 11.41, 38.95], [3.23, 10.7, 38.95], [4.8, 9.75, 36.97], [2.35, 9.05, 36.73], [3.25, 10.72, 34.92], [0.75, 10.01, 34.64], [2.38, 9.07, 32.89], [4.13, 10.97, 32.51], [0.81, 10.05, 30.88], [3.27, 9.34, 30.35], [4.45, 11.08, 28.75], [2.7, 12.19, 26.86], [4.98, 14.02, 38.95], [2.52, 13.32, 38.95], [4.09, 12.37, 36.97], [1.64, 11.66, 36.73], [2.53, 13.34, 34.92], [0.03, 12.63, 34.64], [1.67, 11.69, 32.87], [3.44, 13.54, 32.51], [0.12, 12.67, 30.83], [2.42, 11.83, 30.12], [3.58, 13.7, 28.9], [0.92, 13.32, 27.97]], "relaxed_positions_A": [[3.9, 3.36, 7.13], [3.21, 0.07, 7.14], [2.64, 1.9, 7.69], [3.67, 6.22, 8.18], [4.9, 7.8, 8.37], [1.05, 0.42, 8.29], [4.79, 4.39, 8.61], [1.07, 6.04, 8.74], [1.4, 3.06, 8.87], [3.75, 1.91, 9.41], [4.99, 0.64, 9.66], [1.38, 8.4, 9.81], [3.92, 7.79, 10.21], [3.51, 4.46, 10.16], [2.48, 6.26, 10.18], [0.95, 1.23, 10.99], [2.43, 2.82, 11.02], [1.13, 4.55, 11.09], [0.06, 8.34, 11.82], [3.43, 1.03, 11.85], [1.57, 7.02, 11.94], [3.98, 6.24, 12.29], [0.01, 4.84, 12.45], [3.94, 3.43, 12.6], [1.52, 2.65, 12.94], [3.49, 8.66, 13.07], [0.0, 1.3, 13.16], [1.07, 5.19, 13.82], [2.5, 6.9, 13.88], [1.07, 8.61, 13.93], [2.5, 3.35, 14.59], [3.49, 5.14, 14.68], [4.02, 2.0, 14.81], [1.44, 1.22, 15.15], [0.0, 8.96, 15.31], [3.94, 7.54, 15.46], [1.52, 6.76, 15.8], [0.99, 3.62, 15.93], [0.0, 5.41, 16.02], [3.57, 0.15, 16.69], [0.0, 1.86, 16.74], [3.57, 3.57, 16.79], [2.5, 7.46, 17.45], [0.99, 0.1, 17.54], [4.02, 6.11, 17.67], [1.44, 5.33, 18.01], [2.5, 3.91, 18.17], [1.44, 2.5, 18.32], [4.02, 1.72, 18.66], [0.99, 7.73, 18.8], [2.5, 0.37, 18.88], [3.57, 4.26, 19.55], [0.0, 5.97, 19.6], [3.57, 7.68, 19.65], [0.0, 2.42, 20.31], [0.99, 4.21, 20.4], [1.52, 1.07, 20.53], [3.94, 0.29, 20.87], [2.5, 8.03, 21.03], [1.44, 6.61, 21.19], [4.03, 5.83, 21.54], [3.47, 2.69, 21.65], [2.51, 4.49, 21.72], [3.56, 8.41, 22.4], [2.49, 0.93, 22.44], [1.02, 2.6, 22.46], [4.98, 6.52, 23.24], [0.94, 8.31, 23.38], [1.42, 5.07, 23.34], [3.89, 4.37, 23.76], [0.01, 3.0, 23.85], [3.88, 1.64, 24.07], [1.48, 0.88, 24.32], [3.28, 6.76, 24.36], [2.6, 8.66, 24.59], [1.04, 3.25, 25.28], [2.45, 5.01, 25.26], [0.74, 6.33, 25.44], [2.54, 1.5, 25.96], [3.3, 3.35, 26.39], [4.04, 0.27, 26.24], [4.1, 8.52, 26.32], [4.82, 6.92, 26.91], [3.27, 5.97, 26.88], [1.39, 12.51, 7.13], [0.71, 9.22, 7.14], [0.14, 11.06, 7.69], [1.16, 15.37, 8.18], [2.39, 16.95, 8.37], [3.55, 9.57, 8.29], [2.28, 13.54, 8.61], [3.58, 15.19, 8.74], [3.9, 12.22, 8.87], [1.24, 11.07, 9.41], [2.48, 9.79, 9.66], [3.89, 17.56, 9.81], [1.41, 16.94, 10.21], [1.01, 13.61, 10.16], [4.98, 15.41, 10.18], [3.45, 10.38, 10.99], [4.94, 11.97, 11.02], [3.63, 13.7, 11.09], [2.56, 17.49, 11.82], [0.93, 10.18, 11.85], [4.08, 16.17, 11.94], [1.47, 15.4, 12.29], [2.52, 13.99, 12.45], [1.44, 12.58, 12.6], [4.02, 11.8, 12.94], [0.99, 17.81, 13.07], [2.5, 10.45, 13.16], [3.57, 14.34, 13.82], [0.0, 16.05, 13.88], [3.57, 17.77, 13.93], [0.0, 12.5, 14.59], [0.99, 14.29, 14.68], [1.52, 11.15, 14.81], [3.94, 10.37, 15.15], [2.5, 18.11, 15.31], [1.44, 16.7, 15.46], [4.02, 15.91, 15.8], [3.49, 12.77, 15.93], [2.5, 14.56, 16.02], [1.07, 9.3, 16.69], [2.5, 11.01, 16.74], [1.07, 12.72, 16.79], [0.0, 16.62, 17.45], [3.49, 9.25, 17.54], [1.52, 15.26, 17.67], [3.94, 14.48, 18.01], [5.01, 13.07, 18.17], [3.94, 11.65, 18.32], [1.52, 10.87, 18.66], [3.49, 16.88, 18.8], [0.0, 9.52, 18.88], [1.07, 13.41, 19.55], [2.5, 15.12, 19.6], [1.07, 16.84, 19.65], [2.5, 11.57, 20.31], [3.49, 13.37, 20.4], [4.02, 10.22, 20.53], [1.44, 9.44, 20.87], [0.0, 17.18, 21.03], [3.94, 15.77, 21.19], [1.53, 14.97, 21.55], [0.98, 11.84, 21.65], [5.0, 13.64, 21.72], [1.06, 17.54, 22.4], [0.01, 10.08, 22.43], [3.55, 11.79, 22.46], [2.48, 15.68, 23.24], [3.45, 17.47, 23.37], [3.95, 14.25, 23.35], [1.41, 13.51, 23.77], [2.54, 12.14, 23.87], [1.43, 10.75, 24.05], [4.02, 10.06, 24.3], [0.81, 15.92, 24.42], [0.05, 17.8, 24.63], [3.58, 12.41, 25.29], [-0.02, 14.1, 25.25], [3.31, 15.56, 25.46], [0.11, 10.55, 25.96], [0.89, 12.4, 26.32], [1.68, 9.42, 26.26], [1.44, 17.69, 26.4], [2.31, 16.14, 26.84], [0.86, 14.99, 26.9], [4.19, 16.63, 39.01], [1.72, 15.92, 39.02], [3.29, 14.97, 37.04], [0.84, 14.27, 36.79], [1.74, 15.94, 34.98], [4.25, 15.23, 34.71], [0.92, 14.29, 32.99], [2.67, 16.2, 32.6], [4.45, 15.29, 30.99], [1.85, 14.49, 30.55], [2.96, 16.32, 29.07], [0.22, 15.67, 28.45], [3.47, 0.94, 39.01], [1.01, 0.23, 39.02], [2.58, 17.59, 37.04], [0.13, 16.88, 36.79], [1.02, 0.25, 34.98], [3.53, 17.85, 34.71], [0.2, 16.92, 32.98], [1.95, 0.56, 32.6], [3.7, 17.92, 31.01], [1.11, 17.3, 30.51], [2.38, 0.63, 28.89], [0.11, 0.04, 27.68], [2.75, 3.55, 39.01], [0.29, 2.85, 39.02], [1.86, 1.9, 37.04], [4.42, 1.19, 36.79], [0.31, 2.87, 34.98], [2.82, 2.16, 34.71], [4.5, 1.25, 32.97], [1.22, 3.14, 32.54], [2.95, 2.21, 30.94], [0.26, 1.49, 30.22], [1.49, 3.14, 28.89], [0.07, 3.41, 26.83], [2.04, 6.17, 39.01], [4.58, 5.46, 39.02], [1.15, 4.51, 37.04], [3.71, 3.81, 36.79], [4.6, 5.48, 34.98], [2.1, 4.77, 34.71], [3.77, 3.85, 32.94], [0.51, 5.76, 32.52], [2.26, 4.82, 30.87], [4.7, 4.1, 30.38], [0.94, 5.82, 28.79], [3.31, 4.52, 28.01], [1.32, 8.78, 39.01], [3.87, 8.08, 39.02], [0.43, 7.13, 37.04], [2.99, 6.42, 36.79], [3.89, 8.1, 34.98], [1.39, 7.39, 34.71], [3.06, 6.45, 32.92], [4.8, 8.33, 32.53], [1.57, 7.44, 30.9], [3.91, 6.7, 30.04], [0.26, 8.52, 28.84], [2.75, 8.85, 27.63], [0.61, 11.4, 39.01], [3.15, 10.69, 39.02], [4.72, 9.74, 37.04], [2.28, 9.04, 36.79], [3.17, 10.71, 34.98], [0.67, 10.0, 34.71], [2.34, 9.07, 32.95], [4.07, 10.96, 32.55], [0.8, 10.04, 30.92], [3.27, 9.33, 30.36], [4.44, 11.09, 28.77], [2.66, 12.15, 26.87], [4.9, 14.01, 39.01], [2.44, 13.31, 39.02], [4.01, 12.36, 37.04], [1.56, 11.65, 36.79], [2.45, 13.33, 34.98], [-0.05, 12.62, 34.71], [1.61, 11.68, 32.92], [3.39, 13.52, 32.56], [0.08, 12.66, 30.89], [2.37, 11.81, 30.1], [3.57, 13.68, 28.96], [0.89, 13.32, 27.94]], "largest_force_eV_per_A": 0.022}, "notes_on_the_results": {"warnings": ["The joined cell has rearranged, moving an atom of Li in LiPd by 2.6 Å, and another search could end elsewhere.", "The crystals have begun to react or mix, and the values include that. These atoms have lost at least half of their shortest bonds to their own crystal, and are bonded to the other: 1 Li of LiPd (from Li to O).", "Alone, the slab of LiPd has rearranged, moving an atom of Li by 3.1 Å. Its bare levels are that slab's, and the work is measured against it."]}, "run_times": ["structure search with the learned potential PET-MAD and D3 (252 atoms): 1,498 s on 16 vCPUs (AMD EPYC).", "r²SCAN+rVV10 potentials and edges of a bulk crystal in our DFT code (12 atoms): 9 s on 16 vCPUs (Intel Xeon).", "HSE06 band edges of a bulk crystal in our DFT code (12 atoms): 13 s on 16 vCPUs (AMD EPYC).", "r²SCAN+rVV10 relaxation of a slab in our DFT code, 5 runs (84 to 252 atoms): 136 to 2,595 s each on 16 vCPUs (AMD EPYC, Intel Xeon).", "r²SCAN+rVV10 single point of a slab in our DFT code, 2 runs (252 atoms): 305 to 463 s each on 60 vCPUs (Intel Xeon).", "r²SCAN+rVV10 single point of a slab in our DFT code, 3 runs (84 to 168 atoms): 64 to 258 s each on 16 vCPUs (AMD EPYC, Intel Xeon)."]}